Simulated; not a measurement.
{"subject": "Diffusion of the Al interstitial along the Σ9 (221)[1-10] symmetric tilt boundary of RuAl (CsCl type)", "series": ["Interstitials diffusing along the Σ9 (221)[1-10] symmetric tilt boundary of RuAl (CsCl type), in which the moving element changes", "Diffusion of the Al interstitial along grain boundaries of RuAl (CsCl type), in which the boundary changes"], "method": "Plane-wave PAW r²SCAN, at a cutoff of 450 eV, with no spin–orbit coupling, zero-point energy, tunnelling or entropy. The periodic cell has 144 sites and one defect, 8.9 Å from its images. Its size is fixed, as are the atoms at its second boundary, 12.2 Å away. The perfect crystal's cell has 128 sites, and meshes that are about as dense. The perfect crystal's lowest form was also relaxed in r²SCAN in a cell of 432 sites. That changes its lowest energy by -0.10 eV in r²SCAN, and the segregation energies count from there. PBEsol and RPBE take r²SCAN's change. The perfect crystal's barriers are still the smaller cell's. A learned potential proposed the defect's forms and the hops between them, some of several atoms at once, within about 4.5 Å of the boundary. An optimiser of ours then relaxed on r²SCAN's forces the forms that might be lowest, and the forms and saddles of the lowest routes, aiming at 0.03 eV/Å, on 5 k-points and with a Gaussian smearing of 0.25 eV. Those runs had no spin. Hops in which atoms pass from site to site in a ring round the cell, or that take an antisite about half its width from the rest of the defect, were left out. Each relaxed hop was traced from end to end, in steps that move no atom by more than about 1 Å, so a short one may have no points but its ends and its top. No frequencies were calculated. Each energy is a single point on 30 k-points, with a search for lower electronic states, extrapolated from a smearing of 0.15 eV. There the program solves a few k-points and interpolates to the rest, and the search's trials take a coarser mesh. The other methods are such single points on r²SCAN's deciding structures, on 30 k-points, scaled to their own volume of RuAl: PBEsol (360 eV, lengths × 0.9975) and RPBE (360 eV, lengths × 1.0131). Lengths, charges and moments are r²SCAN's. A route is a chain of hops that carries the defect on without end, at least partly along the named direction, and its migration barrier is its highest point over that defect's lowest form. Forms with Al on the other element's site, beside an extra atom of that, were sought too, and a barrier counts from one if it's lowest. Hops to them weren't sought systematically, though any that turned up count, and that atom wasn't followed away. The clean boundary has the crystal's composition, and a strongly bound defect may mean that a real one doesn't. Each migration barrier counts from the lowest state in its own cell, so where the boundary binds the mover it can have a higher one than the crystal and still carry more.", "known_errors": "In random cases without a gap, a second search, twice as hard and on another potential, changed the easiest direction's value by 0.03 eV on average (2% of the mean value), and by over 0.1 eV in 4 of 32, and the other direction's by 0.02 eV on average (1% of the mean value), and by over 0.1 eV in 3 of 32. In tests, mostly of metals' grain boundaries, a new search in a cell of about twice the area changed the easiest direction's value by 0.15 eV on average (8% of the mean value), and by over 0.1 eV in 7 of 12, and the other direction's by 0.13 eV on average (6% of the mean value), and by over 0.1 eV in 3 of 11. One ordered boundary or interface at 0 K isn't a real one, which is more disordered and has many routes. ", "lab_check": "Too few measurements could be compared to pass or fail our migration barriers in conducting compounds. The mean error of r²SCAN was 1.56 eV for 3 loosely measured activation energies of guests in films of TiN (205% of their size, with all of ours too high). Such measurements disagree widely, and a film may have open gaps between its grains.", "clean_boundary": {"method": "r²SCAN", "crystal": "CsCl type", "sigma": 9, "disorientation_deg": 38.94, "energy_J_m2": 1.582, "excess_volume_A": 0.28, "work_of_separation_J_m2": 3.98, "roomiest_hole_radius_A": 2.03, "roomiest_hole_radius_in_the_bulk_A": 1.67, "repeat_in_coincidence_cells": 1, "found_by": "A search of 1,009 trials on interatomic potentials, ranked by the learned PET-MAD, varied the grains' slide, the boundary's number of atoms and its repeat, at the crystal's composition. r²SCAN relaxed the lowest candidates, and this is the lowest of those that ended soundly, or the simplest that ties with it. Another form lies within 3% of its energy."}, "doubts": ["Some of these results are doubtful; see the notes after them."], "in_the_perfect_crystal": [{"defect": "the Al interstitial", "searched": {"PET-MAD": {"starts": 105, "forms": 3, "paths": 252}, "r²SCAN": {"forms": 2, "paths": 1, "further_tops_looked_at": 9}}, "forms": [{"form": "A", "antisites": ["Al on Ru"], "atoms_between_sites": ["Ru", "Ru"], "Al_atom_farthest_off_a_site": {"neighbours_A": {"Ru": [2.23, 2.41], "Al": [2.54, 2.54, 2.54, 2.54]}, "next_atom_beyond_those_A": 2.9, "Voronoi_volume_A3": 13.3, "from_the_nearest_Al_site_A": 2.28, "Bader_charge_e": 1.49}, "host_atoms_well_off_their_sites": 3, "over_the_lowest_form_eV": {"r²SCAN": 0.0}}, {"form": "B", "atoms_between_sites": ["Al", "Al"], "Al_atom_farthest_off_a_site": {"neighbours_A": {"Al": [2.16, 2.49, 2.49], "Ru": [2.22, 2.22, 2.68, 2.68, 2.68, 2.68]}, "next_atom_beyond_those_A": 3.15, "Voronoi_volume_A3": 11.6, "from_the_nearest_Al_site_A": 1.13}, "host_atoms_well_off_their_sites": 2, "over_the_lowest_form_eV": {"r²SCAN": 0.44}}], "main_hops": [{"hop": 1, "between_forms": ["A", "B"], "atoms_that_move_A": [["Al", 1.31], ["Ru", 1.29], ["Ru", 0.9], ["Al", 0.81]], "Al_at_the_top": {"neighbours_A": {"Ru": [2.24, 2.28, 2.66, 2.66], "Al": [2.24, 2.48, 2.48, 2.77]}, "next_atom_beyond_those_A": 3.03, "Voronoi_volume_A3": 12.2, "moment_muB": 0.01}, "top_over_its_two_ends_eV": {"r²SCAN": [0.53, 0.1]}, "top_over_the_lowest_form_eV": {"r²SCAN": 0.53}}], "lowest_route_in_any_direction": {"hops_in_a_repeat": 2, "repeat_A": 4.21, "highest_hop": 1, "migration_barrier_eV": {"r²SCAN": 0.53, "PBEsol": 0.33, "RPBE": 0.38}}}], "at_the_boundary": [{"defect": "the Al interstitial", "searched": {"PET-MAD": {"starts": 213, "forms": 20, "paths": 770}, "r²SCAN": {"forms": 9, "paths": 3, "further_tops_looked_at": 9}}, "forms": [{"form": "A", "atoms_between_sites": ["Al", "Al"], "Al_atom_farthest_off_a_site": {"height_A": 1.17, "neighbours_A": {"Ru": [2.31, 2.4, 2.55, 2.55, 2.65, 2.65], "Al": [2.34, 2.7, 2.71]}, "next_atom_beyond_those_A": 2.92, "Voronoi_volume_A3": 12.8, "from_the_nearest_Al_site_A": 1.17}, "host_atoms_well_off_their_sites": 2, "over_the_lowest_form_eV": {"r²SCAN": 0.0}}, {"form": "B", "antisites": ["Al on Ru"], "atoms_between_sites": ["Al", "Ru"], "Al_atom_farthest_off_a_site": {"height_A": 1.13, "neighbours_A": {"Ru": [2.41, 2.49, 2.52, 2.74], "Al": [2.52, 2.66, 2.67, 2.72, 2.84]}, "next_atom_beyond_those_A": 3.24, "Voronoi_volume_A3": 14.6, "from_the_nearest_Al_site_A": 2.25, "Bader_charge_e": 1.74}, "host_atoms_well_off_their_sites": 3, "over_the_lowest_form_eV": {"r²SCAN": 1.04}}, {"form": "C", "antisites": ["Al on Ru"], "atoms_between_sites": ["Al", "Ru"], "Al_atom_farthest_off_a_site": {"height_A": 1.16, "neighbours_A": {"Ru": [2.44, 2.64, 2.76, 2.76], "Al": [2.51, 2.7, 2.77, 2.9, 2.9, 2.91, 2.91]}, "next_atom_beyond_those_A": 3.45, "Voronoi_volume_A3": 15.3, "from_the_nearest_Al_site_A": 2.37, "Bader_charge_e": 1.45}, "host_atoms_well_off_their_sites": 3, "over_the_lowest_form_eV": {"r²SCAN": 1.1}}, {"form": "D", "antisites": ["Al on Ru"], "atoms_between_sites": ["Al", "Ru"], "Al_atom_farthest_off_a_site": {"height_A": 3.52, "neighbours_A": {"Ru": [2.33, 2.63, 2.67, 2.67], "Al": [2.46, 2.66, 2.66, 2.66, 2.78, 2.87, 2.88]}, "next_atom_beyond_those_A": 3.15, "Voronoi_volume_A3": 13.4, "from_the_nearest_Al_site_A": 2.1, "Bader_charge_e": 1.63}, "host_atoms_well_off_their_sites": 3, "over_the_lowest_form_eV": {"r²SCAN": 1.26}}, {"form": "E", "antisites": ["Al on Ru"], "atoms_between_sites": ["Al", "Ru"], "Al_atom_farthest_off_a_site": {"height_A": 3.12, "neighbours_A": {"Ru": [2.55, 2.63, 2.75, 2.83, 2.96, 3.02], "Al": [2.7, 2.7, 2.72, 2.73, 2.74, 2.75, 2.79]}, "next_atom_beyond_those_A": 3.54, "Voronoi_volume_A3": 14.4, "from_the_nearest_Al_site_A": 2.54, "Bader_charge_e": 1.34}, "host_atoms_well_off_their_sites": 3, "over_the_lowest_form_eV": {"r²SCAN": 1.33}}, {"form": "F", "antisites": ["Ru on Al"], "atoms_between_sites": ["Al", "Al", "Al", "Al"], "Al_atom_farthest_off_a_site": {"height_A": 1.39, "neighbours_A": {"Ru": [2.33, 2.56, 2.58, 2.8, 2.84], "Al": [2.45, 2.59, 2.6, 2.63]}, "next_atom_beyond_those_A": 3.39, "Voronoi_volume_A3": 14.7, "from_the_nearest_Al_site_A": 1.53, "moment_muB": -0.0}, "host_atoms_well_off_their_sites": 5, "over_the_lowest_form_eV": {"r²SCAN": 1.79}}, {"form": "G", "antisites": ["Al on Ru"], "atoms_between_sites": ["Al", "Ru"], "Al_atom_farthest_off_a_site": {"height_A": 2.53, "neighbours_A": {"Ru": [2.39, 2.57, 2.57, 2.76], "Al": [2.44, 2.53, 2.59, 2.65, 2.65, 2.75, 2.75]}, "next_atom_beyond_those_A": 3.34, "Voronoi_volume_A3": 12.8, "from_the_nearest_Al_site_A": 2.08, "Bader_charge_e": 1.73}, "host_atoms_well_off_their_sites": 3, "over_the_lowest_form_eV": {"r²SCAN": 1.8}}, {"form": "H", "atoms_between_sites": ["Al", "Al", "Al", "Ru"], "Al_atom_farthest_off_a_site": {"height_A": 1.38, "neighbours_A": {"Ru": [2.33, 2.57, 2.58, 2.73, 2.75], "Al": [2.45, 2.6, 2.61, 2.63]}, "next_atom_beyond_those_A": 3.42, "Voronoi_volume_A3": 14.6, "from_the_nearest_Al_site_A": 1.52, "Bader_charge_e": 1.7}, "host_atoms_well_off_their_sites": 4, "over_the_lowest_form_eV": {"r²SCAN": 1.91}}, {"form": "I", "atoms_between_sites": ["Al", "Al", "Al", "Al"], "Al_atom_farthest_off_a_site": {"height_A": 1.17, "neighbours_A": {"Ru": [2.32, 2.4, 2.54, 2.57, 2.64, 2.68], "Al": [2.34, 2.68, 2.7, 2.99]}, "next_atom_beyond_those_A": 3.53, "Voronoi_volume_A3": 13.1, "from_the_nearest_Al_site_A": 1.18}, "host_atoms_well_off_their_sites": 4, "over_the_lowest_form_eV": {"r²SCAN": 2.21}}], "main_hops": [{"hop": 1, "between_forms": ["A", "G"], "atoms_that_move_A": [["Al", 2.86], ["Al", 2.49], ["Ru", 1.89], ["Al", 1.28], ["Al", 1.01]], "Al_at_the_top": {"height_A": 0.71, "neighbours_A": {"Ru": [2.43, 2.56, 2.66, 2.72, 2.81, 3.03, 3.18], "Al": [2.5, 2.55, 2.66, 2.7, 2.81]}, "next_atom_beyond_those_A": 3.52, "Voronoi_volume_A3": 13.8, "Bader_charge_e": 1.69}, "top_over_its_two_ends_eV": {"r²SCAN": [2.71, 0.9]}, "top_over_the_lowest_form_eV": {"r²SCAN": 2.71}}, {"hop": 2, "between_forms": ["I", "A"], "atoms_that_move_A": [["Al", 3.0], ["Al", 1.17]], "Al_at_the_top": {"height_A": 0.77, "neighbours_A": {"Ru": [2.23, 2.38, 2.43], "Al": [2.34]}, "next_atom_beyond_those_A": 2.74, "Voronoi_volume_A3": 14.7, "Bader_charge_e": 1.44}, "top_over_its_two_ends_eV": {"r²SCAN": [1.03, 3.25]}, "top_over_the_lowest_form_eV": {"r²SCAN": 3.25}}, {"hop": 3, "between_forms": ["A", "I"], "atoms_that_move_A": [["Al", 4.22], ["Al", 1.17]], "Al_at_the_top": {"height_A": 1.08, "neighbours_A": {"Ru": [2.42, 2.48, 2.5, 2.67], "Al": [2.52, 2.54, 2.63]}, "next_atom_beyond_those_A": 3.09, "Voronoi_volume_A3": 15.2}, "top_over_its_two_ends_eV": {"r²SCAN": [3.66, 1.45]}, "top_over_the_lowest_form_eV": {"r²SCAN": 3.66}}], "lowest_route_along_[1-10]": {"hops_in_a_repeat": 2, "repeat_A": {"[1-10]": 4.22, "[11-4]": 0.0}, "highest_hop": 1, "migration_barrier_eV": {"r²SCAN": 2.71, "PBEsol": 2.63, "RPBE": 2.44}}, "lowest_route_along_[11-4]": {"hops_in_a_repeat": 2, "repeat_A": {"[1-10]": 2.11, "[11-4]": 6.33}, "highest_hop": 3, "migration_barrier_eV": {"r²SCAN": 3.66, "PBEsol": 3.73, "RPBE": 3.36}}}], "result": {"in the perfect crystal": {"migration_barrier_eV": {"r²SCAN": 0.53, "PBEsol": 0.33, "RPBE": 0.38}}, "along [1-10]": {"migration_barrier_eV": {"r²SCAN": 2.71, "PBEsol": 2.63, "RPBE": 2.44}}, "along [11-4]": {"migration_barrier_eV": {"r²SCAN": 3.66, "PBEsol": 3.73, "RPBE": 3.36}}, "segregation_energy_eV_negative_if_bound": {"r²SCAN": -4.9, "PBEsol": -5.16, "RPBE": -4.68}, "easiest_top_over_the_lowest_state_in_the_perfect_crystal_eV": {"r²SCAN": -2.19, "PBEsol": -2.53, "RPBE": -2.23}, "easiest_direction_less_the_perfect_crystal_eV": {"r²SCAN": 2.17, "PBEsol": 2.3, "RPBE": 2.06}, "agreement": "The methods agree on the sign. In r²SCAN, PBEsol and RPBE the migration barrier is higher along the boundary. They span 0.24 eV, or 10% of the largest.", "with_the_segregation_energy_counted": {"about": "That difference plus the segregation energy is the change in the activation energy of the flux that this defect carries, while it's dilute and in equilibrium with the perfect crystal. A strongly bound one soon fills its sites, and then gains less. Another defect may carry more.", "easiest_direction_less_the_perfect_crystal_eV": {"r²SCAN": -2.72, "PBEsol": -2.87, "RPBE": -2.62}, "agreement": "The methods agree on the sign. In r²SCAN, PBEsol and RPBE that flux has a lower activation energy along the boundary. They span 0.25 eV, or 9% of the largest."}, "log10_rates": {"about": "The common logarithm of (kT/h) exp(−E/kT), per second, with that migration barrier as E. The prefactor is assumed, and entropies and correlation are left out, so it may be off by a few powers of ten. It's for a defect that is already there.", "at_100_C": {"easiest direction": {"r²SCAN": -23.7, "PBEsol": -22.6, "RPBE": -20.1, "spread": 3.6}, "perfect crystal": {"r²SCAN": 5.7, "PBEsol": 8.4, "RPBE": 7.8, "spread": 2.7}}, "at_400_C": {"easiest direction": {"r²SCAN": -7.1, "PBEsol": -6.5, "RPBE": -5.1, "spread": 2.0}, "perfect crystal": {"r²SCAN": 9.2, "PBEsol": 10.7, "RPBE": 10.3, "spread": 1.5}}}}, "structures": {"of": "the Al interstitial, at the boundary, relaxed in r²SCAN", "cell_A": [[6.328, 6.328, 0.0], [-6.328, 6.328, 0.0], [0.0, 0.0, 24.4298]], "boundary_at_z_A": 12.21, "symbols": "Ru Ru Ru Ru Ru Ru Ru Ru Ru Al Al Al Al Al Al Al Al Al Al Al Al Ru Ru Ru Ru Ru Ru Ru Ru Ru Ru Ru Ru Ru Ru Ru Ru Ru Ru Ru Ru Ru Ru Ru Ru Ru Ru Ru Ru Ru Ru Ru Ru Ru Ru Ru Ru Ru Ru Ru Ru Ru Ru Ru Ru Ru Ru Ru Ru Ru Ru Ru Ru Ru Ru Ru Ru Ru Ru Ru Ru Ru Ru Ru Al Al Al Al Al Al Al Al Al Al Al Al Al Al Al Al Al Al Al Al Al Al Al Al Al Al Al Al Al Al Al Al Al Al Al Al Al Al Al Al Al Al Al Al Al Al Al Al Al Al Al Al Al Al Al Al Al Al Al Al Al", "lowest_form_A": [[-0.0, 10.54, 0.0], [-0.0, 7.88, 1.26], [-0.0, 7.88, 23.16], [2.11, 4.21, 0.0], [2.11, 1.55, 1.26], [2.11, 1.55, 23.16], [4.22, 10.54, 0.0], [4.22, 7.88, 1.26], [4.22, 7.88, 23.16], [2.11, 9.14, 0.0], [2.11, 12.05, 0.0], [-0.0, 12.6, 1.67], [-0.0, 12.6, 22.76], [4.22, 2.82, 0.0], [4.22, 5.72, 0.0], [2.11, 6.27, 1.67], [2.11, 6.27, 22.76], [6.33, 9.14, 0.0], [6.33, 12.05, 0.0], [4.22, 12.6, 1.67], [4.22, 12.6, 22.76], [2.11, 11.23, 2.17], [2.11, 8.45, 2.92], [0.0, 11.96, 4.14], [0.01, 9.14, 5.06], [-0.01, 6.33, 6.08], [2.11, 9.82, 7.08], [2.11, 7.02, 8.01], [0.02, 10.54, 9.22], [-0.01, 7.77, 10.02], [2.11, 11.1, 10.94], [2.11, 8.44, 12.22], [2.11, 11.1, 13.49], [-0.01, 7.77, 14.42], [0.02, 10.54, 15.21], [2.11, 7.02, 16.42], [2.11, 9.82, 17.35], [-0.01, 6.33, 18.36], [0.0, 9.14, 19.37], [0.0, 11.96, 20.29], [2.11, 8.45, 21.52], [2.11, 11.23, 22.26], [4.22, 4.9, 2.17], [4.22, 2.12, 2.92], [2.11, 5.64, 4.1], [2.11, 2.81, 5.03], [2.11, -0.01, 6.06], [4.22, 3.51, 7.06], [4.22, 0.69, 8.02], [2.11, 4.26, 8.88], [2.11, 1.32, 9.93], [4.26, 4.82, 10.94], [4.12, 2.18, 12.22], [4.26, 4.82, 13.49], [2.11, 1.33, 14.5], [2.11, 4.26, 15.55], [4.22, 0.69, 16.42], [4.22, 3.51, 17.37], [2.11, -0.01, 18.37], [2.11, 2.81, 19.4], [2.11, 5.64, 20.33], [4.22, 2.12, 21.51], [4.22, 4.9, 22.26], [6.33, 11.23, 2.17], [6.33, 8.45, 2.92], [4.22, 11.96, 4.14], [4.21, 9.14, 5.06], [4.23, 6.33, 6.08], [6.32, 9.84, 7.06], [6.33, 7.02, 8.02], [4.2, 10.53, 9.22], [4.23, 7.77, 10.02], [6.29, 11.15, 10.94], [6.43, 8.51, 12.21], [6.28, 11.15, 13.49], [4.23, 7.77, 14.42], [4.2, 10.54, 15.2], [6.33, 7.02, 16.42], [6.32, 9.84, 17.37], [4.23, 6.33, 18.35], [4.21, 9.14, 19.37], [4.22, 11.96, 20.29], [6.33, 8.45, 21.51], [6.32, 11.23, 22.26], [0.0, 9.95, 2.63], [-0.0, 7.01, 3.66], [2.11, 10.51, 4.62], [2.11, 7.76, 5.52], [0.0, 11.2, 6.63], [-0.0, 8.46, 7.54], [2.11, 11.92, 8.47], [2.11, 9.02, 9.54], [2.11, 6.32, 10.48], [-0.02, 9.84, 12.21], [0.0, 6.96, 12.22], [2.11, 6.32, 13.95], [2.11, 9.02, 14.89], [2.11, 11.92, 15.96], [-0.0, 8.46, 16.89], [0.0, 11.2, 17.8], [2.11, 7.76, 18.91], [2.11, 10.51, 19.81], [-0.01, 7.01, 20.77], [-0.0, 9.95, 21.8], [2.11, 3.62, 2.62], [2.11, 0.67, 3.65], [4.22, 4.19, 4.61], [4.22, 1.44, 5.52], [2.11, 4.92, 6.49], [2.11, 2.1, 7.48], [4.25, 5.66, 8.51], [4.21, 2.74, 9.49], [4.23, 0.06, 10.53], [2.11, 3.46, 13.39], [2.11, 0.6, 12.22], [4.22, 0.06, 13.9], [4.21, 2.74, 14.94], [4.25, 5.66, 15.92], [2.11, 2.1, 16.95], [2.11, 4.92, 17.94], [4.22, 1.44, 18.91], [4.22, 4.19, 19.82], [2.11, 0.67, 20.78], [2.11, 3.62, 21.81], [4.22, 9.95, 2.63], [4.22, 7.01, 3.66], [6.33, 10.52, 4.61], [6.33, 7.77, 5.52], [4.22, 11.2, 6.63], [4.22, 8.46, 7.54], [6.3, 11.98, 8.52], [6.34, 9.07, 9.5], [6.32, 6.39, 10.53], [4.24, 9.84, 12.22], [4.21, 6.96, 12.22], [6.32, 6.39, 13.9], [6.34, 9.07, 14.94], [6.3, 11.98, 15.92], [4.22, 8.46, 16.89], [4.21, 11.2, 17.8], [6.33, 7.77, 18.91], [6.32, 10.52, 19.82], [4.22, 7.01, 20.77], [4.22, 9.95, 21.8], [2.11, 3.46, 11.04]], "top_of_the_easiest_route_A": [[0.0, 10.54, 0.0], [0.0, 7.88, 1.26], [0.0, 7.88, 23.16], [2.11, 4.21, 0.0], [2.11, 1.55, 1.26], [2.11, 1.55, 23.16], [4.22, 10.54, 0.0], [4.22, 7.88, 1.26], [4.22, 7.88, 23.16], [2.11, 9.14, 0.0], [2.11, 12.05, 0.0], [0.0, 12.6, 1.67], [0.0, 12.6, 22.76], [4.22, 2.82, 0.0], [4.22, 5.72, 0.0], [2.11, 6.27, 1.67], [2.11, 6.27, 22.76], [6.33, 9.14, 0.0], [6.33, 12.05, 0.0], [4.22, 12.6, 1.67], [4.22, 12.6, 22.76], [2.1, 11.23, 2.17], [2.1, 8.45, 2.9], [-0.01, 11.96, 4.13], [-0.01, 9.13, 5.06], [0.01, 6.33, 6.08], [2.12, 9.85, 7.04], [2.12, 7.02, 7.92], [-0.03, 10.55, 9.24], [0.1, 7.65, 10.04], [2.19, 11.05, 10.98], [2.12, 8.34, 12.22], [2.03, 11.14, 13.51], [-0.0, 7.79, 14.46], [-0.01, 10.53, 15.21], [2.12, 7.04, 16.47], [2.11, 9.84, 17.38], [0.01, 6.34, 18.36], [0.0, 9.15, 19.39], [0.0, 11.96, 20.29], [2.11, 8.45, 21.52], [2.11, 11.23, 22.26], [4.22, 4.9, 2.17], [4.21, 2.12, 2.9], [2.1, 5.63, 4.14], [2.1, 2.8, 5.06], [2.09, 0.01, 6.09], [4.22, 3.43, 7.05], [4.21, 0.67, 8.01], [2.12, 4.29, 9.27], [2.1, 1.4, 10.03], [4.23, 4.81, 10.91], [4.2, 2.12, 12.2], [4.23, 4.81, 13.48], [2.12, 1.38, 14.46], [2.13, 4.21, 15.37], [4.23, 0.71, 16.44], [4.23, 3.51, 17.38], [2.11, 0.01, 18.37], [2.12, 2.82, 19.39], [2.11, 5.64, 20.3], [4.22, 2.12, 21.52], [4.22, 4.9, 22.26], [6.33, 11.23, 2.17], [6.33, 8.45, 2.91], [4.21, 11.97, 4.1], [4.22, 9.14, 5.02], [4.22, 6.32, 6.05], [6.29, 9.84, 7.08], [6.29, 7.0, 8.03], [4.18, 10.63, 8.94], [4.2, 9.18, 10.82], [6.11, 11.02, 10.94], [6.34, 8.46, 12.27], [6.42, 11.2, 13.47], [4.24, 7.74, 14.47], [4.23, 10.58, 15.43], [6.34, 7.04, 16.42], [6.34, 9.85, 17.38], [4.23, 6.33, 18.36], [4.22, 9.14, 19.39], [4.22, 11.97, 20.31], [6.33, 8.45, 21.51], [6.33, 11.23, 22.26], [-0.0, 9.95, 2.63], [0.0, 7.0, 3.66], [2.1, 10.54, 4.6], [2.11, 7.79, 5.46], [-0.0, 11.19, 6.6], [-0.01, 8.46, 7.56], [2.04, 11.98, 8.54], [1.98, 9.13, 9.4], [3.35, 7.07, 9.97], [0.02, 9.84, 12.2], [-0.16, 6.98, 12.26], [2.13, 6.4, 14.07], [2.14, 9.07, 14.92], [2.1, 11.96, 15.96], [0.0, 8.48, 16.92], [0.01, 11.22, 17.8], [2.12, 7.78, 18.94], [2.12, 10.53, 19.82], [0.0, 7.01, 20.77], [0.0, 9.96, 21.81], [2.11, 3.62, 2.63], [2.1, 0.67, 3.67], [4.21, 4.18, 4.61], [4.21, 1.41, 5.5], [2.11, 4.83, 6.61], [2.09, 2.14, 7.57], [4.26, 5.45, 8.34], [4.25, 2.67, 9.54], [4.2, 0.05, 10.48], [2.13, 3.38, 12.85], [2.12, 0.59, 12.23], [4.22, 0.01, 13.98], [4.2, 2.74, 14.91], [4.23, 5.63, 15.94], [2.12, 2.13, 16.92], [2.12, 4.89, 17.86], [4.22, 1.45, 18.93], [4.22, 4.2, 19.82], [2.11, 0.68, 20.78], [2.11, 3.63, 21.81], [4.22, 9.96, 2.61], [4.22, 7.0, 3.64], [6.33, 10.52, 4.61], [6.32, 7.77, 5.51], [4.22, 11.25, 6.47], [4.21, 8.44, 7.48], [6.37, 11.96, 8.53], [6.41, 9.04, 9.47], [6.32, 6.39, 10.53], [4.22, 9.9, 13.1], [4.32, 6.96, 12.24], [6.33, 6.4, 13.95], [6.35, 9.11, 14.92], [6.35, 11.98, 15.92], [4.23, 8.46, 16.93], [4.22, 11.24, 17.89], [6.33, 7.78, 18.92], [6.33, 10.53, 19.82], [4.22, 7.01, 20.77], [4.22, 9.96, 21.81], [1.92, 5.72, 11.5]]}, "notes_on_the_results": {"doubts": ["For the Al interstitial, at the boundary: its route along [1-10] passes a form with an atom on another element's site, and such routes weren't sought systematically.", "For the Al interstitial, at the boundary: its highest hop along [1-10] moves 5 atoms at once, by 9.5 Å in all, in a cell only 8.9 Å wide, so its barrier may depend on that width.", "For the Al interstitial, in the perfect crystal: its lowest form has an atom on another element's site, and might come apart.", "For the Al interstitial, in the perfect crystal: its route in any direction passes a form with an atom on another element's site, and such routes weren't sought systematically."]}, "run_times": ["search for forms and paths on the learned potential PET-MAD (145 atoms): 4,346 s on 16 vCPUs (AMD EPYC).", "r²SCAN relaxations of forms, paths and saddles in the DFT code, 21 runs (129 to 145 atoms): 92 to 3,529 s each on 8 vCPUs (AMD EPYC, Intel Xeon).", "search for forms and paths on the learned potential PET-MAD, 13 runs (129 to 145 atoms): 2 to 4,533 s each on 8 vCPUs (AMD EPYC, Intel Xeon).", "r²SCAN single point, with a search for lower electronic states, in the DFT code, 15 runs (129 to 433 atoms): 35 to 218 s each on one H100.", "PBEsol stresses of the perfect crystal, for its lattice, in the DFT code (2 atoms): 5 s on 16 vCPUs (AMD EPYC).", "PBEsol single point, with a search for lower electronic states, in the DFT code, 3 runs (145 atoms): 17 to 21 s each on one H100.", "RPBE stresses of the perfect crystal, for its lattice, in the DFT code (2 atoms): 5 s on 16 vCPUs (AMD EPYC).", "RPBE single point, with a search for lower electronic states, in the DFT code, 3 runs (145 atoms): 21 to 23 s each on one H100.", "r²SCAN single point, with a search for lower electronic states, in the DFT code, 5 runs (128 to 144 atoms): 28 to 52 s each on one H200.", "PBEsol single point, with a search for lower electronic states, in the DFT code, 4 runs (128 to 144 atoms): 17 to 19 s each on one H200.", "RPBE single point, with a search for lower electronic states, in the DFT code, 4 runs (128 to 144 atoms): 17 to 24 s each on one H200.", "r²SCAN relaxation (129 atoms): 191 s on 8 vCPUs (Intel Xeon).", "r²SCAN relaxation (433 atoms): 22 s on one H100."]}